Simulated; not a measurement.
{"formula": "AgMgP2O7", "space_group": "C2", "property": "magnetic ground state among collinear orders", "method": {"name": "r²SCAN", "program": "dft", "known_error": "On insulators without a U in our tests, it told rightly whether a magnet has a net moment or is an antiferromagnet in 124 of 135, missed measured ordered moments by 0.4 μB on average, and gave an order to 9 of 22 that really have none. Its competing phases and elements may have used one too. Put on one zero, their energies agreed within 0.13 meV per atom in nine of ten, but about one magnetic run in fifty ended in another state."}, "notes": ["The moments are spins alone, and a site's is that within a sphere whose radius is about 0.4 of its atom's shortest bond.", "A label such as O2 counts that element's sites, in the structure's order."], "caution": "Some of these results are doubtful; see the notes after them.", "structure": {"cell": {"a": 6.718, "b": 8.455, "c": 4.556, "beta": 104.14}, "sites": [["Ag", "2a", 0, 0, 0], ["Mg", "2a", 0, 0.6193, 0], ["P", "4c", 0.2033, 0.2958, 0.4123], ["O", "2b", 0, 0.2341, 0.5], ["O", "4c", 0.1323, 0.8003, 0.2883], ["O", "4c", 0.1698, 0.4532, 0.2589], ["O", "4c", 0.2457, 0.1609, 0.2095]], "relaxed_in": "r²SCAN", "starting_structure": "a guess, made by putting other elements into another crystal's structure, and relaxing or resizing it with learned potentials"}, "values": {"magnetic_order": "antiferromagnetic", "kind_of_order_is_decided_in_this_method": true, "net_moment_μB_per_formula_unit": 0.0, "site_moments_μB": {"Ag": [0.48, -0.48], "O2": [0.07, -0.07], "O4": [0.07, -0.07]}, "list_of_orders": [{"order": "the ground state's order (spins opposed in all of the Ag–Ag pairs at 4.56 Å and none at 5.40 Å)", "energy_meV_per_magnetic_atom": -11.6}, {"order": "spins opposed in none of the Ag–Ag pairs at 4.56 Å and all at 5.40 Å", "energy_meV_per_magnetic_atom": -11.2}, {"order": "spins opposed in none of the Ag–Ag pairs at 4.56 Å and half at 5.40 Å", "energy_meV_per_magnetic_atom": -5.6}, {"order": "spins opposed in all of the Ag–Ag pairs at 4.56 Å and half at 5.40 Å", "energy_meV_per_magnetic_atom": -5.4}, {"order": "parallel spins", "energy_meV_per_magnetic_atom": 0}]}, "ground_state": {"method": "r²SCAN", "program": "dft", "energy_above_hull_meV_per_atom": 1}, "notes_on_the_results": {"notes": ["By their coarse meshes of k-points, the list's energies can be several meV off.", "Spins are opposed in all of the Ag–Ag pairs at 4.56 Å and in none at 5.40 Å. The spins form alternating (001) layers, 4.4 Å apart.", "This is the lowest state found from seven collinear starts. The list's distances and energies, per Ag, are from rougher runs with fewer k-points, on the structure relaxed from parallel spins. With the full k-points, and relaxed only where that promised a gain, this state lies 11.6 meV per Ag below parallel spins. Relaxing this order promised next to no gain, so its structure is the one to which the parallel start relaxed. The list leaves out further states, from +0.5 up.", "Without a U, the gap in r²SCAN of a compound with moments on an open d shell can be several times too narrow."]}}